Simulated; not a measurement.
{"material": "P4₁32 Nb₃Al₂C(100) on C2/c Nb₂O₅(111)", "family": "metals on semiconductors and insulators", "design": {"substrate": "Nb2O5", "film": "Nb3Al2C", "fit": 1}, "method": "One abrupt interface between two stoichiometric slabs in vacuum, at 0 K, with the film strained to the substrate. Indices are on the axes of each space group's standard setting. Each crystal was relaxed beforehand in r²SCAN+rVV10 in VASP. The learned potential PET-MAD ranked its faces and endings, and with D3 chose the arrangement, and but for magnetic metals and some other magnets set the film's thinning and inner displacements and each slab's far face, which DFT holds as they are. r²SCAN+rVV10 in our DFT code (PAW, 480 eV, dipole correction) relaxed up to 6 Å on each side of the interface, and the same atoms of each slab alone, for up to three pairs of endings. The values are those of the pair with the highest work of separation less the cost of its two cuts, which is the potential's less what the bare slabs gain in DFT. Band edges are those of the unstrained bulk crystals in HSE06, plus any spin–orbit shift from r²SCAN in VASP, lined up by the atoms' potentials in each slab's middle, and followed to the interface along any field there.", "check_against_measurements": {"summary": "The barriers were compared with published measurements on 249 pairs, whatever face was measured and with a pair's two barriers related by its measured gap, and were 0.45 eV off for electrons and 0.53 for holes (root mean square), with the largest misses on wide gaps. Their differences between two substrates under one metal beat predicting none, though for electrons only narrowly without the gaps of over 5 eV, but those between two metals on one substrate didn't: they were 0.44 eV off against 0.38, though 70% of those measured at 0.2 eV or more had the right sign. The works were compared with those of 62 pairs, mostly from liquid drops on ceramics or glass and then raised by 28% (the median by which the solid metals' calculated surface energies exceed their liquids' measured surface tensions), and were 0.76 J/m² too high on average, most of all on nitrides, SiC and diamond, and their differences were worse than predicting none (1.04 against 0.54 J/m²). The dipole is unchecked. Where two metals' barriers were calculated to differ by 0.65 eV or more, the measured difference was typically a third of that, so a ranking of metals is the calculation's, and may not hold in real contacts. The 25 electron barriers that were calculated at 0.6 eV or less, with 1.5 eV or more for holes, were 0.5 eV too low on average. About a fifth of the library was added after this comparison: most of its magnets, ordered alloys and semimetals, every crystal of over 24 atoms, and those with Pr, Nd or a noble gas. Eleven electron barriers with those metals, seven of them Cr's, were then 0.77 eV off, or 0.43 without Cr on BN, which was 2.2 eV too low. Three more were stopped unfinished.", "properties": {"electron barrier": {"bar": "missed, with an error in a change of substrate of 0.63 eV, against a bar of 0.40 and 1.31 for predicting no change", "least_change_taken_as_resolved": "0.65 eV"}, "hole barrier": {"bar": "missed, with an error in a change of substrate of 0.80 eV, against a bar of 0.40 and 1.71 for predicting no change", "least_change_taken_as_resolved": "0.8 eV"}}, "failed": {"a barrier's change between two metals on one substrate": "an error of 0.44 eV, against a bar of 0.40 and 0.38 for predicting no change", "work of separation": "an error in a change of 1.04 J/m², against a bar of 0.45 and 0.54 for predicting no change"}}, "known_limit": "Against measurements of liquid metals on crystals with a gap, this method's works of separation did worse than predicting no change. They are those of ideal, clean faces, and can be many times the measured ones, above all on diamond, SiC and nitrides. Our DFT code often warns that a k-mesh, which is shifted off Γ, lacks the crystal's symmetry. For 107 bulk crystals with that warning, the HSE06 gaps were within 0.1 eV of VASP's. Its effect on the slabs is untested.", "warnings": ["Nothing tests how far the two crystals would react in time, or whether this interface could be grown. Other faces, endings or oxygen contents can give very different values."], "caution": "Some of these results are doubtful; see the notes after them.", "substrate": {"formula": "Nb2O5", "space_group": "C2/c", "lattice_lengths_A": [12.77, 4.868, 5.545], "face": "(111)", "cells_in_the_ending": 1, "outer_planes_before_relaxing": "O₂, O₂ at 0.7 Å, Nb₂ at 0.9 Å, O₂ at 1.3 Å", "on_the_relaxed_bare_face": "each element's outermost atom lies at a depth of 0.0 Å for O and 0.8 Å for Nb", "hse06_gap_eV": 4.11, "r2scan_rvv10_gap_without_spin_orbit_coupling_eV": 3.09, "spin_orbit_coupling_included": true, "bare_ionisation_energy_eV": 8.3, "bare_electron_affinity_eV": 4.19}, "film": {"formula": "Nb3Al2C", "space_group": "P4_132", "lattice_lengths_A": [7.081, 7.081, 7.081], "face": "(100)", "cells_in_the_ending": 1, "outer_planes_before_relaxing": "NbAl, NbAl at 0.9 Å, NbC at 1.4 Å, NbAl at 1.9 Å", "on_the_relaxed_bare_face": "each element's outermost atom lies at a depth of 0.0 Å for Al, 0.2 Å for Nb and 1.1 Å for C", "note": "The lattice lengths are the unstrained crystal's, and the bare levels the strained film's.", "bare_work_function_eV": 4.09}, "fit": "1 cell of Nb₃Al₂C(100) on 1 of Nb₂O₅(111), with [001] along [1-10], in 50.3 Å² and 126 atoms; the film is strained by +5.0% and −4.3% in the plane and −0.1% along its normal", "values": {"electron_barrier_eV": 0.24, "hole_barrier_eV": 3.87, "work_of_separation_J_per_m2": 2.08, "shortest_distance_across_A": 1.82, "interface_dipole_eV": -0.34}, "standard_errors": {"electron_barrier_eV": 0.2, "hole_barrier_eV": 0.2, "interface_dipole_eV": 0.2}, "definitions": {"electron_barrier_eV": "The substrate's conduction edge less the Fermi level.", "hole_barrier_eV": "The Fermi level less the substrate's valence edge.", "work_of_separation_J_per_m2": "The energy to part the interface into two relaxed slabs, with the film still strained.", "shortest_distance_across_A": "The shortest distance between an atom of the substrate and one of the film.", "interface_dipole_eV": "How far joining raises the film's levels against the substrate's, from where a common vacuum level puts them.", "standard_errors": "Rough allowances for tied endings, a field in a slab, charge in r²SCAN's bands or a semimetal's gap on the k-mesh. They aren't statistical, and leave out the method's own error."}, "search": ["the learned potential PET-MAD, with D3's dispersion, relaxed 48 placings of 3 pairs of endings, and has a work of separation of 2.47 J/m² for this one", "Nb₂O₅ ends, before relaxing and in one cell of its face, in O₂, O₂ at 0.7 Å, Nb₂ at 0.9 Å, O₂ at 1.3 Å", "Nb₃Al₂C ends, before relaxing and in one cell of its face, in NbAl, NbAl at 0.9 Å, NbC at 1.4 Å, NbAl at 1.9 Å", "Nb₃Al₂C is chiral, and the search may have laid it in either hand"], "other_endings": ["in the same DFT with Nb₃Al₂C ending in NbAl, NbC at 0.6 Å, NbAl at 1.0 Å, NbAl at 1.9 Å, which ranks 0.09 J/m² behind: electron barrier 0.34 eV, hole barrier 3.77 eV, dipole −0.48 eV and work of separation 2.06 J/m², with a bare work function of 4.05 eV for Nb₃Al₂C and Al–O nearest across (its joined cell's furthest atom, of Nb, moved 0.93 Å; less sure, for charge in r²SCAN's own bands and the start of a reaction or of mixing)", "in the same DFT with Nb₃Al₂C ending in NbC, NbAl at 0.5 Å, NbAl at 1.3 Å, NbC at 1.8 Å, which ranks 0.20 J/m² behind: electron barrier 0.35 eV, hole barrier 3.76 eV, dipole −0.34 eV and work of separation 1.92 J/m², with a bare work function of 4.20 eV for Nb₃Al₂C and Al–O nearest across (its joined cell's furthest atom, of C, moved 1.32 Å; less sure, for charge in r²SCAN's own bands, a rearranged joined cell and a rearranged bare slab)"], "bonding": "shortest distance across 1.82 Å (Al–O, the film's atom first); contacts within 1.17 times their covalent radii and 0.7 Å of both atoms' shortest: Al–O 4.0 per nm² at 1.82–1.84 Å, Nb–O 15.9 per nm² at 2.12–2.43 Å, Nb–Nb 4.0 per nm² at 2.83–3.14 Å", "structure": {"cell_A": [[6.833, 0.0, 0.0], [-0.388, 7.368, 0.0], [0.0, 0.0, 44.8]], "symbols": "O O O O Nb Nb O O Nb Nb O O O O O O O O Nb Nb O O Nb Nb O O O O O O O O Nb Nb O O Nb Nb O O O O O O O O Nb Nb O O Nb Nb O O O O O O O O Nb Nb O O Nb Nb O O O O O O O O Nb Nb O O Nb Nb O O O O Nb C Al Nb Nb Al Nb C Al Nb Nb Al Nb C Al Nb Nb Al Nb C Al Nb Nb Al Nb C Al Nb Nb Al Nb C Al Nb Nb Al Nb C Al Nb Nb Al", "substrate_atoms": 84, "positions_from_the_learned_potential_A": [[-0.25, 6.37, 6.7], [2.69, 7.03, 6.85], [1.67, 4.18, 7.28], [4.66, 4.44, 7.45], [-0.2, 4.58, 7.51], [6.73, 0.65, 7.69], [6.51, 2.4, 7.15], [3.4, 2.09, 8.14], [3.18, 3.86, 8.44], [3.29, 0.1, 8.48], [5.26, 0.16, 8.65], [1.31, 0.68, 8.88], [-0.06, 5.03, 9.2], [2.54, 5.73, 9.39], [1.75, 3.26, 10.04], [4.32, 3.9, 10.18], [3.35, 1.0, 10.67], [6.3, 1.6, 10.91], [1.4, 1.61, 10.96], [1.27, 5.21, 10.96], [0.85, 6.93, 11.27], [4.81, 6.37, 11.48], [4.86, 0.74, 11.84], [4.72, 4.37, 11.88], [-0.21, 4.36, 11.85], [2.69, 5.0, 12.21], [1.72, 2.1, 12.64], [4.29, 2.68, 12.77], [3.5, 0.21, 13.39], [6.07, 0.79, 13.51], [4.71, 5.26, 13.94], [0.79, 5.88, 14.23], [2.71, 5.88, 14.24], [2.93, 2.14, 14.3], [2.59, 3.87, 14.67], [6.55, 3.27, 14.79], [6.21, 5.0, 15.16], [6.43, 1.26, 15.22], [1.51, 1.26, 15.22], [4.43, 1.88, 15.52], [3.07, 6.35, 15.94], [5.63, 6.93, 16.07], [4.85, 4.45, 16.69], [0.58, 5.03, 16.82], [6.44, 2.13, 17.25], [2.53, 2.76, 17.54], [4.44, 2.75, 17.55], [4.28, 6.38, 17.6], [4.33, 0.75, 17.97], [1.45, 0.14, 18.1], [1.11, 1.87, 18.46], [0.94, 5.5, 18.52], [2.86, 5.5, 18.53], [5.77, 6.12, 18.82], [4.8, 3.22, 19.25], [0.54, 3.8, 19.38], [6.58, 1.33, 20.0], [2.32, 1.91, 20.12], [0.96, 6.38, 20.55], [3.87, 7.02, 20.84], [5.75, 6.97, 20.72], [5.97, 3.27, 20.85], [5.68, 5.0, 21.3], [2.75, 4.39, 21.4], [2.44, 6.14, 21.74], [2.67, 2.43, 21.79], [4.57, 2.43, 21.87], [0.65, 2.98, 22.2], [6.46, 0.11, 22.54], [2.27, 0.66, 22.7], [1.06, 5.59, 23.29], [3.65, 6.02, 23.44], [2.61, 3.2, 23.93], [5.65, 3.83, 24.32], [0.68, 3.89, 24.06], [0.82, 0.13, 23.99], [0.49, 1.82, 24.79], [4.51, 1.15, 24.74], [4.11, 2.99, 25.1], [4.07, 6.62, 25.06], [6.04, 6.47, 25.22], [1.94, 7.15, 25.42], [1.04, 4.32, 25.98], [3.77, 4.85, 26.12], [1.72, 3.2, 38.1], [3.62, 6.24, 37.45], [6.09, 1.98, 37.93], [3.61, 0.86, 37.78], [4.06, 4.21, 37.27], [1.52, 5.84, 37.16], [5.53, 6.83, 36.5], [2.96, 2.53, 36.56], [-0.18, 3.96, 36.21], [1.33, 1.24, 36.02], [4.69, 1.89, 35.38], [3.09, 6.6, 35.24], [2.32, 3.74, 34.83], [6.48, 0.65, 34.79], [4.88, 4.75, 34.45], [0.49, 6.17, 34.28], [0.07, 2.48, 33.62], [2.66, 1.05, 33.46], [5.33, 0.06, 33.04], [1.11, 4.33, 33.1], [4.26, 2.91, 32.7], [2.76, 5.6, 32.51], [6.22, 4.94, 31.88], [0.97, 0.22, 31.68], [1.77, 3.08, 31.35], [4.44, 6.19, 31.27], [6.01, 2.05, 30.93], [3.59, 0.68, 30.75], [4.0, 4.34, 30.1], [1.4, 5.79, 29.95], [5.6, 6.73, 29.47], [2.93, 2.54, 29.52], [-0.11, 3.86, 29.23], [1.31, 1.22, 29.02], [4.76, 1.86, 28.34], [3.08, 6.63, 28.29], [2.36, 3.8, 27.69], [6.4, 0.58, 27.7], [5.02, 4.61, 27.49], [0.43, 6.28, 27.08], [0.18, 2.43, 26.76], [2.69, 1.11, 26.66]], "relaxed_positions_A": [[-0.25, 6.37, 6.7], [2.69, 7.03, 6.85], [1.67, 4.18, 7.28], [4.66, 4.44, 7.45], [-0.2, 4.58, 7.51], [6.73, 0.65, 7.69], [6.51, 2.4, 7.15], [3.4, 2.09, 8.14], [3.18, 3.86, 8.44], [3.29, 0.1, 8.48], [5.26, 0.16, 8.65], [1.31, 0.68, 8.88], [-0.06, 5.03, 9.2], [2.54, 5.73, 9.39], [1.75, 3.26, 10.04], [4.32, 3.9, 10.18], [3.35, 1.0, 10.67], [6.3, 1.6, 10.91], [1.4, 1.61, 10.96], [1.27, 5.21, 10.96], [0.85, 6.93, 11.27], [4.81, 6.37, 11.48], [4.86, 0.74, 11.84], [4.72, 4.37, 11.88], [-0.21, 4.36, 11.85], [2.69, 5.0, 12.21], [1.72, 2.1, 12.64], [4.29, 2.68, 12.77], [3.5, 0.21, 13.39], [6.07, 0.79, 13.51], [4.71, 5.26, 13.94], [0.79, 5.88, 14.23], [2.71, 5.88, 14.24], [2.93, 2.14, 14.3], [2.59, 3.87, 14.67], [6.55, 3.27, 14.79], [6.21, 5.0, 15.16], [6.43, 1.26, 15.22], [1.51, 1.26, 15.22], [4.43, 1.88, 15.52], [3.07, 6.35, 15.94], [5.63, 6.93, 16.07], [4.85, 4.45, 16.69], [0.58, 5.03, 16.82], [6.44, 2.13, 17.25], [2.53, 2.76, 17.54], [4.44, 2.75, 17.55], [4.28, 6.38, 17.6], [4.33, 0.75, 17.97], [1.45, 0.14, 18.1], [1.11, 1.87, 18.46], [0.94, 5.5, 18.52], [2.86, 5.5, 18.53], [5.77, 6.12, 18.82], [4.8, 3.22, 19.25], [0.54, 3.8, 19.38], [6.58, 1.33, 20.0], [2.32, 1.91, 20.12], [0.96, 6.38, 20.55], [3.86, 6.99, 20.83], [5.75, 6.97, 20.76], [6.02, 3.26, 20.89], [5.68, 4.99, 21.31], [2.75, 4.35, 21.43], [2.44, 6.12, 21.76], [2.71, 2.38, 21.82], [4.6, 2.39, 21.85], [0.64, 2.97, 22.21], [6.45, 0.13, 22.55], [2.26, 0.65, 22.68], [1.05, 5.58, 23.31], [3.65, 6.02, 23.44], [2.71, 3.17, 23.93], [5.88, 3.62, 24.74], [0.86, 3.79, 24.1], [0.81, 0.03, 24.02], [0.71, 1.73, 24.9], [4.46, 1.22, 24.63], [4.12, 3.08, 25.33], [4.05, 6.79, 25.01], [6.01, 6.49, 25.25], [1.95, 7.17, 25.47], [1.16, 4.57, 25.97], [3.8, 4.99, 26.12], [1.69, 3.34, 38.08], [3.59, 6.38, 37.43], [6.07, 2.12, 37.91], [3.59, 1.0, 37.76], [4.03, 4.35, 37.25], [1.49, 5.98, 37.14], [5.5, 6.97, 36.48], [2.93, 2.67, 36.54], [-0.21, 4.1, 36.19], [1.3, 1.38, 36.0], [4.66, 2.03, 35.36], [3.06, 6.74, 35.22], [2.3, 3.88, 34.8], [6.45, 0.79, 34.77], [4.86, 4.89, 34.43], [0.47, 6.31, 34.26], [0.04, 2.62, 33.6], [2.63, 1.19, 33.44], [5.3, 0.2, 33.02], [1.09, 4.47, 33.08], [4.23, 3.05, 32.68], [2.73, 5.74, 32.49], [6.19, 5.11, 31.86], [0.94, 0.37, 31.65], [1.73, 3.23, 31.33], [4.42, 6.34, 31.23], [5.98, 2.2, 30.89], [3.56, 0.81, 30.73], [3.96, 4.49, 30.08], [1.36, 5.93, 29.95], [5.58, 6.9, 29.4], [2.92, 2.67, 29.49], [-0.16, 4.01, 29.2], [1.31, 1.35, 28.98], [4.69, 1.95, 28.21], [3.02, 6.79, 28.28], [2.31, 3.96, 27.72], [6.47, 0.78, 27.62], [4.95, 4.81, 27.55], [0.44, 6.2, 27.12], [0.02, 2.79, 26.61], [2.49, 1.26, 26.56]], "largest_force_eV_per_A": 0.092}, "notes_on_the_results": {"warnings": ["The Fermi level has reached r²SCAN's own conduction band, whose carriers hold it back, so the barriers are less sure. The edges are read just behind the relaxed atoms."]}, "run_times": ["structure search with the learned potential PET-MAD and D3 (126 atoms): 426 s on 16 vCPUs (AMD EPYC).", "r²SCAN+rVV10 potentials and edges of a bulk crystal in our DFT code (14 atoms): 8 s on 16 vCPUs (Intel Xeon).", "HSE06 band edges of a bulk crystal in our DFT code (14 atoms): 19 s on 16 vCPUs (Intel Xeon).", "r²SCAN+rVV10 relaxation of a slab in our DFT code, 7 runs (42 to 126 atoms): 33 to 784 s each on 16 vCPUs (AMD EPYC).", "r²SCAN+rVV10 single point of a slab in our DFT code, 7 runs (42 to 126 atoms): 29 to 267 s each on 16 vCPUs (AMD EPYC)."]}